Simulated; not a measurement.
{"title": "Diffusion of Cl through TiSi₂, as an interstitial", "series": ["Cl in silicides, between the sites", "Light impurities in TiSi₂, between the sites"], "method": "Plane-wave PAW DFT in VASP 6.6.1, in a neutral periodic cell of the ideal crystal, of fixed size, with no spin–orbit coupling. The supercells have no spin, though PBEsol tested the guest's main structures for a moment. The learned potentials PET-OMat-S 1.0 and PET-MAD-S 1.6 proposed structures and shaped the optimiser's steps, and give none of the values. r²SCAN relaxed them with quicker settings: a coarse 2×2×2 k-mesh, a smearing of 0.2 eV, a cutoff of 400 eV, and softer PAW datasets, some with fewer semicore shells. Those also gave the guest's force constants, by central differences with the host held still. Its final energies are single points at 500 eV, with the recommended or harder datasets, on a 5×5×5 mesh in the coarse mesh's density (Harris's energy), extrapolated from a smearing of 0.1 eV to none. For those each structure was given any symmetry that it had within 0.1 Å, and stretched to those datasets' lattice, which was relaxed at 800 eV. r²SCAN+rVV10, PBEsol and RPBE gave single points at those structures on the coarse mesh, stretched to each one's own lattice (for r²SCAN+rVV10 only to first order, by the pressure), and take r²SCAN's correction for the mesh and its force constants. Each relaxed its own gases and elements.", "search": "Between them the potentials found 45 forms and tried 219 paths. r²SCAN's runs on those that could matter numbered 79 for single points, 1 for relaxations and 6 for searches for saddles. Each new saddle that converged was followed down to its ends. Twenty random cases were searched again, harder and from another seed but with the same potentials. They gave no path that was over 0.02 eV (1%) lower. The guest may push out a host atom that stays near, but the crystal has no other defect. In a real film, grain boundaries are often much faster than the lattice.", "definitions": "A migration barrier is the highest saddle of the lowest path found on which the guest can travel without end in those directions, over its lowest form. Directions are on the conventional cell's three axes. The diffusivity is a lone interstitial's, from harmonic transition-state theory for each hop found, summed over the crystal's network of them. It counts only the guest's own vibrations, and leaves out the host's, tunnelling, recrossing, expansion, melting and changes of phase. The theory fails where a barrier is under a few kT, and an error of 0.1 eV is 0.75 decades at 400 °C. The activation energy and D₀ are those of the tangent to ln D against 1/kT. The permeability is the interstitials' steady flux times a film's thickness, with 1 bar of each named gas on one side and no guest on the other. It assumes a dilute solution, surfaces in equilibrium with the gases, and that no compound of the guest forms, so under a reactive gas it's only a coefficient, to be scaled down to the guest's real activity. A relaxation volume is the defect's swelling of the crystal at a fixed shape: the rise in the cell's pressure times its volume, over the bulk modulus for an even scaling of the perfect crystal. A free crystal's can differ much where the crystal is anisotropic or its atoms shift under pressure, and a small one even in sign. The strain energy is roughly what the even swelling would release, and hasn't been taken off.", "known_errors": "We found no sound measurement for this sort of guest and host, so these values are unchecked. In tests, a still finer mesh moved barriers by up to 0.04 eV (3%) in eight cases, harder datasets at 600 eV by up to 0.01 eV (1%) in six, and a self-consistent density by as much in five. The fine mesh's own correction can be 0.2 eV (about 10%), so the path that the coarse one chose may not be quite the lowest. The cell's size wasn't tested. Relaxation volumes come from the coarse mesh, and were up to 12% off for five interstitials, and probably about 20% for copper's vacancy, though one doubtful test gave 50%. A hop that seemed to lie well under the highest had only one single point, which can miss its top.", "host": {"name": "TiSi₂", "structure": "the C54 phase", "space_group": "Fddd (70)", "r²SCAN lattice constants, Å": [4.783, 8.236, 8.526], "r²SCAN bulk modulus, under a uniform stretch with no relaxation, GPa": 151, "supercell": "96 sites, about 12 Å or more from their images", "formation energy, eV per atom": {"r²SCAN": -0.52, "r²SCAN+rVV10": -0.55, "PBEsol": -0.67, "RPBE": -0.52}, "r²SCAN mean Bader charges, e": {"Ti": 1.23, "Si": -0.62}}, "traps": "In r²SCAN, the Si vacancy binds this guest by 4.83 eV. In r²SCAN, the Ti vacancy binds this guest by 2.62 eV. That vacancy isn't a plain one: with the guest a host atom takes another element's site. With vacancies in equilibrium, r²SCAN has at most about 10^-18 of the guests as interstitials at 400 °C. So a measured diffusivity would be that much lower, unless the guest moves faster with vacancies, which wasn't calculated. Such traps lower the effective diffusivity, but not the steady permeation by interstitials.", "values": {"migration barrier within the (0 1 0) plane, eV": {"static": {"r²SCAN": 1.29, "r²SCAN+rVV10": 1.28, "PBEsol": 0.99, "RPBE": 1.02}, "with zero-point energies": {"r²SCAN": 1.29, "r²SCAN+rVV10": 1.28, "PBEsol": 0.99, "RPBE": 1.02}}, "migration barrier in all three dimensions, eV": {"static": {"r²SCAN": 1.65, "r²SCAN+rVV10": 1.66, "PBEsol": 1.39, "RPBE": 1.42}, "with zero-point energies": {"r²SCAN": 1.64, "r²SCAN+rVV10": 1.65, "PBEsol": 1.38, "RPBE": 1.41}}, "agreement": "r²SCAN, r²SCAN+rVV10, PBEsol and RPBE put the lowest static barrier from 0.99 to 1.29 eV, a spread of 23% of r²SCAN's value.", "directions": "At its barrier, travel within the (0 1 0) plane is by separate channels or layers that run different ways, and one guest keeps to one of them. They meet 1.71 eV over the lowest form, in r²SCAN with the quicker settings.", "diffusivity in the fastest direction": {"direction, in r²SCAN at 400 °C": "along [0 0 1]", "log₁₀ D, with D in m²/s": {"100 °C": {"r²SCAN": -24.3, "r²SCAN+rVV10": -24.1, "PBEsol": -20.3, "RPBE": -20.8}, "400 °C": {"r²SCAN": -16.6, "r²SCAN+rVV10": -16.5, "PBEsol": -14.5, "RPBE": -14.8}, "800 °C": {"r²SCAN": -13.1, "r²SCAN+rVV10": -13.1, "PBEsol": -11.8, "RPBE": -12.0}}, "activation energy at 400 °C, eV": {"r²SCAN": 1.26, "r²SCAN+rVV10": 1.25, "PBEsol": 0.96, "RPBE": 0.99}, "log₁₀ D₀ at 400 °C, with D₀ in m²/s": {"r²SCAN": -7.2, "r²SCAN+rVV10": -7.2, "PBEsol": -7.3, "RPBE": -7.3}}, "diffusivity in the slowest direction": {"direction, in r²SCAN at 400 °C": "along [0 1 0]", "log₁₀ D, with D in m²/s": {"100 °C": {"r²SCAN": -28.9, "r²SCAN+rVV10": -29.0, "PBEsol": -25.4, "RPBE": -25.9}, "400 °C": {"r²SCAN": -19.0, "r²SCAN+rVV10": -19.1, "PBEsol": -17.0, "RPBE": -17.3}, "800 °C": {"r²SCAN": -14.4, "r²SCAN+rVV10": -14.4, "PBEsol": -13.2, "RPBE": -13.3}}, "activation energy at 400 °C, eV": {"r²SCAN": 1.65, "r²SCAN+rVV10": 1.66, "PBEsol": 1.39, "RPBE": 1.42}, "log₁₀ D₀ at 400 °C, with D₀ in m²/s": {"r²SCAN": -6.7, "r²SCAN+rVV10": -6.7, "PBEsol": -6.7, "RPBE": -6.7}}, "log₁₀ of the permeability in the fastest direction, in atoms m⁻¹ s⁻¹": {"under Cl₂": {"100 °C": {"r²SCAN": -46.1, "r²SCAN+rVV10": -44.4, "PBEsol": -44.1, "RPBE": -48.9}, "400 °C": {"r²SCAN": -17.9, "r²SCAN+rVV10": -17.0, "PBEsol": -16.8, "RPBE": -19.5}, "800 °C": {"r²SCAN": -4.8, "r²SCAN+rVV10": -4.2, "PBEsol": -4.2, "RPBE": -5.9}}, "under HCl and H₂": {"100 °C": {"r²SCAN": -59.4, "r²SCAN+rVV10": -57.6, "PBEsol": -56.8, "RPBE": -61.3}, "400 °C": {"r²SCAN": -25.5, "r²SCAN+rVV10": -24.5, "PBEsol": -24.1, "RPBE": -26.6}, "800 °C": {"r²SCAN": -9.7, "r²SCAN+rVV10": -9.1, "PBEsol": -8.9, "RPBE": -10.5}}}}, "the lowest form, in r²SCAN": {"form": "The guest is on a site of Si, 0.11 Å from its centre. Site with no atom of its own within 0.7 Å: Si (2.6 Å from the guest). An atom of Si (3.2 Å from the guest) lies off the sites, or shares one. An atom of Si (3.2 Å from the guest) lies off the sites, or shares one.", "guest's nearest atoms' distances, Å": {"Ti": [2.55, 2.55, 2.66, 2.66, 2.83], "Si": [2.78, 2.78, 2.96, 2.96, 3.23, 3.23, 3.24, 3.24, 3.3, 3.3]}, "guest's Bader charge, e": -0.8, "guest's Bader volume, Å³": 17.2, "quanta of the guest's vibrations, meV": [27, 27, 30], "relaxation volume, Å³": 21.2, "strain energy of the fixed cell, eV": 0.16, "atoms around the guest (x y z from it, Å)": "Ti -1.18 -0.86 2.08; Ti 1.18 -0.86 -2.08; Ti 2.41 1.14 0.00; Ti -2.41 1.14 0.00; Si -1.39 0.59 -2.33; Si 1.39 0.59 2.33; Ti 0.00 -2.83 0.00; Si 2.47 -1.64 0.00; Si -2.47 -1.64 0.00; Si -0.95 3.03 0.62; Si 0.95 3.03 -0.62; Si -1.40 1.69 2.38; Si 1.40 1.69 -2.38; Si -1.21 -2.18 -2.15; Si 1.21 -2.18 2.15"}, "the highest saddle for travel within the (0 1 0) plane, in r²SCAN": {"on a hop in which": "the guest moves 1.33 Å", "form": "The guest lies 1.26 Å from the nearest site, which is one of Si. Sites with no atom of their own within 0.7 Å: Si (1.3 Å from the guest), Si (1.3 Å from the guest). An atom of Si (2.3 Å from the guest) lies off the sites, or shares one. An atom of Si (2.3 Å from the guest) lies off the sites, or shares one.", "guest's nearest atoms' distances, Å": {"Si": [2.28, 2.28, 2.82, 2.82, 2.83, 2.83], "Ti": [2.34, 2.34]}, "guest's Bader charge, e": -1.05, "guest's Bader volume, Å³": 15.9, "quanta of the guest's vibrations across the path, meV": [30, 45], "relaxation volume, Å³": 24.2, "strain energy of the fixed cell, eV": 0.21, "atoms around the guest (x y z from it, Å)": "Si -1.35 -0.84 -1.63; Si 1.35 0.84 1.63; Ti -1.82 -1.05 1.02; Ti 1.82 1.05 -1.02; Si -1.84 1.85 1.09; Si 1.84 -1.85 -1.09; Si -0.63 2.54 -1.06; Si 0.63 -2.54 1.06; Ti 3.03 -1.06 1.09; Ti -3.03 1.06 -1.09; Ti -0.60 -3.19 -1.09; Ti 0.60 3.19 1.09; Ti -0.61 1.06 3.23; Ti 0.61 -1.06 -3.23"}, "the highest saddle for travel in all three dimensions, in r²SCAN": {"on a hop in which": "the guest moves 1.75 Å, an atom of Si moves 1.52 Å and an atom of Si moves 1.52 Å", "form": "The guest lies 1.49 Å from the nearest site, which is one of Si. Sites with no atom of their own within 0.7 Å: Si (1.5 Å from the guest), Si (1.5 Å from the guest). An atom of Si (2.4 Å from the guest) lies off the sites, or shares one. An atom of Si (2.4 Å from the guest) lies off the sites, or shares one.", "guest's nearest atoms' distances, Å": {"Si": [2.41, 2.41, 2.45, 2.45], "Ti": [2.49, 2.49, 2.72, 2.72]}, "guest's Bader charge, e": -1.01, "guest's Bader volume, Å³": 16.3, "quanta of the guest's vibrations across the path, meV": [30, 34], "relaxation volume, Å³": 24.3, "strain energy of the fixed cell, eV": 0.21, "atoms around the guest (x y z from it, Å)": "Si 0.69 1.92 1.28; Si -0.69 -1.92 1.28; Si -1.47 0.76 -1.81; Si 1.47 -0.76 -1.81; Ti -2.39 -0.02 0.68; Ti 2.39 0.02 0.68; Ti -1.17 -1.99 -1.43; Ti 1.17 1.99 -1.43; Si -1.29 -0.50 2.99; Si 1.29 0.50 2.99"}, "path": {"about": "These hops can be repeated without end, with any steps between forms that differ by under 0.35 Å, which are taken to have no barrier and aren't listed. Energies here are r²SCAN's with the quicker settings, which can be 0.1 eV or more off, over form A, which is the lowest. A form with no energy wasn't fully relaxed in DFT, and its shape may be a learned potential's.", "forms": {"A": {"energy, eV": 0.0, "form": "The guest is on a site of Si, 0.11 Å from its centre. Site with no atom of its own within 0.7 Å: Si (2.6 Å from the guest). An atom of Si (3.2 Å from the guest) lies off the sites, or shares one. An atom of Si (3.2 Å from the guest) lies off the sites, or shares one.", "guest's nearest atoms' distances, Å": {"Ti": [2.55, 2.55, 2.66, 2.66, 2.83], "Si": [2.78, 2.78, 2.96, 2.96, 3.23, 3.23, 3.24, 3.24, 3.3, 3.3]}}, "B": {"energy, eV": null, "form": "The guest is on a site of Si, 0.08 Å from its centre. Site with no atom of its own within 0.7 Å: Si (4.2 Å from the guest). An atom of Si (3.9 Å from the guest) lies off the sites, or shares one. An atom of Si (4.8 Å from the guest) lies off the sites, or shares one.", "guest's nearest atoms' distances, Å": {"Ti": [2.51, 2.56, 2.64, 2.68, 2.83], "Si": [2.7, 2.72, 2.79, 2.93, 2.95, 3.18, 3.22, 3.23, 3.24]}}, "C": {"energy, eV": null, "form": "The guest is on a site of Si, 0.15 Å from its centre. Site with no atom of its own within 0.7 Å: Si (4.7 Å from the guest). An atom of Si (3.8 Å from the guest) lies off the sites, or shares one. An atom of Si (5.6 Å from the guest) lies off the sites, or shares one.", "guest's nearest atoms' distances, Å": {"Ti": [2.53, 2.57, 2.59, 2.65, 3.02], "Si": [2.68, 2.69, 2.69, 2.99, 3.05, 3.16, 3.16, 3.29, 3.29]}}, "D": {"energy, eV": null, "form": "The guest is on a site of Si, 0.56 Å from its centre. Site with no atom of its own within 0.7 Å: Si (3.3 Å from the guest). An atom of Si (2.4 Å from the guest) lies off the sites, or shares one. An atom of Si (4.0 Å from the guest) lies off the sites, or shares one.", "guest's nearest atoms' distances, Å": {"Ti": [2.29, 2.51, 2.65], "Si": [2.37, 2.44, 2.62, 2.78]}}, "E": {"energy, eV": null, "form": "The guest is on a site of Si, 0.67 Å from its centre. An atom of Si (2.2 Å from the guest) lies off the sites, or shares one.", "guest's nearest atoms' distances, Å": {"Si": [2.24, 2.41, 2.54, 2.77], "Ti": [2.4, 2.49, 2.57]}}, "F": {"energy, eV": null, "form": "The guest lies 0.8 Å from the nearest site, which is one of Si. Site with no atom of its own within 0.7 Å: Si (0.8 Å from the guest). An atom of Si (2.2 Å from the guest) lies off the sites, or shares one.", "guest's nearest atoms' distances, Å": {"Si": [2.21, 2.48, 2.56, 2.74], "Ti": [2.39, 2.41, 2.73]}}}, "hops": [{"from": "A", "to": "B", "top, eV": null, "note": "No saddle was shown to join these forms. The path is a learned potential's or a straight one, which DFT checked only by single points."}, {"from": "B", "to": "C", "top, eV": null, "note": "No saddle was shown to join these forms. The path is a learned potential's or a straight one, which DFT checked only by single points."}, {"from": "C", "to": "D", "in which": "an atom of Si moves 1.43 Å", "top, eV": 1.13}, {"from": "D", "to": "E", "in which": "an atom of Si moves 1.0 Å", "top, eV": 1.24}, {"from": "F", "to": "F", "in which": "the guest moves 1.33 Å", "top, eV": 1.33}, {"from": "E", "to": "D", "in which": "an atom of Si moves 1.0 Å", "top, eV": 1.24}, {"from": "D", "to": "C", "in which": "an atom of Si moves 1.43 Å", "top, eV": 1.13}, {"from": "C", "to": "B", "top, eV": null, "note": "No saddle was shown to join these forms. The path is a learned potential's or a straight one, which DFT checked only by single points."}, {"from": "B", "to": "A", "top, eV": null, "note": "No saddle was shown to join these forms. The path is a learned potential's or a straight one, which DFT checked only by single points."}]}, "run_times": ["a perfect crystal, relaxed in r²SCAN in VASP, 4 runs (2 to 6 atoms): 74 to 2,178 s each on 32 vCPUs (AMD EPYC, Intel Xeon).", "a perfect crystal, relaxed in PBEsol in VASP, 3 runs (2 to 6 atoms): 35 to 829 s each on 32 vCPUs (AMD EPYC).", "a perfect crystal, relaxed in RPBE in VASP, 3 runs (2 to 6 atoms): 33 to 1,400 s each on 32 vCPUs (AMD EPYC, Intel Xeon).", "a perfect crystal, relaxed in r²SCAN+rVV10 in VASP, 3 runs (2 to 6 atoms): 77 to 1,338 s each on 32 vCPUs (AMD EPYC).", "a reference gas, relaxed in r²SCAN in VASP, with its vibrations, 3 runs (2 atoms): 197 to 272 s each on 16 vCPUs (AMD EPYC).", "a reference gas, relaxed in PBEsol in VASP, with its vibrations, 3 runs (2 atoms): 118 to 195 s each on 16 vCPUs (AMD EPYC).", "a reference gas, relaxed in RPBE in VASP, with its vibrations, 3 runs (2 atoms): 90 to 118 s each on 16 vCPUs (AMD EPYC).", "a reference gas, relaxed in r²SCAN+rVV10 in VASP, with its vibrations, 3 runs (2 atoms): 550 to 918 s each on 16 vCPUs (AMD EPYC).", "single points in r²SCAN and r²SCAN+rVV10 in VASP, with Bader charges by critic2, and r²SCAN's levels on the fine mesh, 6 runs (96 to 97 atoms): 1,942 to 9,614 s each on 32 vCPUs (Intel Xeon).", "a PBEsol single point in VASP, on the coarse mesh, 6 runs (96 to 97 atoms): 374 to 573 s each on 16 vCPUs (AMD EPYC, Intel Xeon).", "a RPBE single point in VASP, on the coarse mesh, 6 runs (96 to 97 atoms): 381 to 628 s each on 16 vCPUs (AMD EPYC, Intel Xeon).", "a search for forms and paths with the learned potential PET-OMat-S 1.0, which only proposes structures (97 atoms): 1,232 s on 8 vCPUs (AMD EPYC).", "a search for forms and paths with the learned potential PET-MAD-S 1.6, which only proposes structures (97 atoms): 1,265 s on 8 vCPUs (AMD EPYC).", "the choice of the next runs, with any further paths from the learned potential PET-OMat-S 1.0, 12 runs: 2 to 26 s each on 4 vCPUs (AMD EPYC, Intel Xeon).", "a r²SCAN single point in VASP, to screen a proposed structure, 79 runs (97 atoms): 295 to 892 s each on 16 vCPUs (AMD EPYC, Intel Xeon).", "a r²SCAN relaxation in VASP, with the guest's force constants (97 atoms): 3,236 s on 32 vCPUs (Intel Xeon).", "a r²SCAN search for a saddle in VASP, with the guest's force constants and a descent to its ends, 6 runs (97 atoms): 2,249 to 3,237 s each on 32 vCPUs (AMD EPYC, Intel Xeon).", "PBEsol single points in VASP, with and without spin, 2 runs (97 atoms): 935 to 936 s each on 16 vCPUs (AMD EPYC)."]}